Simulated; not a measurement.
{"formula": "RaAgBr3", "space_group": "C2/m", "property": "effective masses", "method": {"name": "r²SCAN+rVV10 without spin–orbit coupling or phonons, as the bare bands' conductivity masses, averaged over each edge's carriers at 300 K", "program": "The DFT code and BoltzTraP2 26.3.1", "known_error": "In our tests against HSE06 with spin–orbit coupling, r²SCAN's mean masses were 8% off for the electrons of 12 semiconductors and 13% off for the holes of nine, which were mostly too light."}, "notes": ["A carrier's mass is the harmonic mean over directions.", "The distance to the next band is the least at one k-point, among the states within 0.1 eV of the edge.", "Spin–orbit coupling on its heavy atoms can change the masses markedly.", "The remaining notes are on the crystal's structure and ground state.", "Nearly all the compounds of Ra from which the hull is built are copies of like elements' compounds, so a missing competing phase is likelier than usual.", "r²SCAN+rVV10 puts Cu's and Ag's filled d levels too high, so such a compound's gap is typically 1 to 2 eV too narrow, and can close."], "structure": {"cell": {"a": 13.942, "b": 10.005, "c": 4.921, "beta": 91.13}, "sites": [["Ag", "4g", 0, 0.1962, 0], ["Ra", "4i", 0.2636, 0, 0.7681], ["Br", "4i", 0.1044, 0, 0.2618], ["Br", "8j", 0.1414, 0.3058, 0.7304]], "relaxed_in": "r²SCAN+rVV10", "starting_structure": "a guess, made by putting other elements into another crystal's structure, with its cell estimated from like compounds, by learned potentials and a fit to DFT's volumes"}, "values": {"electron_mass_mₑ": 0.33, "electron_masses_by_direction_mₑ": {"at 19° from [10−1]": 0.29, "along b": 0.34, "at 32° from [101]": 0.35}, "electron_density_of_states_mass_mₑ": 0.32, "effective_density_of_conduction_states_at_300_K_per_cm3": 4.5e+18, "conduction_bottom_at": "Γ", "distance_to_the_next_conduction_band_eV": 1.19, "hole_mass_mₑ": 1.3, "hole_masses_by_direction_mₑ": {"along b": 0.67, "at 10° from [10−1]": 2.0, "at 30° from the normal to the ab plane": 3.8}, "hole_density_of_states_mass_mₑ": 1.6, "effective_density_of_valence_states_at_300_K_per_cm3": 4.9e+19, "valence_top_at": "Γ", "distance_to_the_next_valence_band_eV": 0.17}, "ground_state": {"method": "r²SCAN+rVV10", "program": "dft", "energy_above_hull_meV_per_atom": 61, "magnetic_order": "none"}, "run_times": {"this_property": ["r²SCAN+rVV10 single point with band energies, 6 runs (10 atoms, 30 k-points): from 8 s (bands at 46 k-points) to 48 s (bands at 320 k-points) on 16 vCPUs, summing to 2.8 min.", "BoltzTraP2, band interpolation and Boltzmann transport (10 atoms, 4 bands, 547 irreducible k-points): 13 s on 4 vCPUs (AMD EPYC).", "Together these used 45 vCPU-minutes."]}}